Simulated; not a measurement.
{"formula": "TlYBeF6", "space_group": "P2_1/m", "property": "orbital make-up of the electronic states", "method": {"name": "r²SCAN, with Löwdin's projections of the states", "program": "our DFT code", "known_error": "In our tests on 61 crystals, our DFT code and VASP agreed within 0.05 eV on a centre and 1 point on a share nine times in ten, but another choice of orbitals often changes a share by 10 to 60% of itself, and typically moves a centre by 0.1 eV, or by 0.3 for an early metal's d and 0.7 for a metal's p."}, "notes": ["Our DFT code projects the states on free atoms' orbitals, made orthogonal by Löwdin's method, and our own script averages over energy, so counts and shares are approximate.", "A shell's centre is the mean energy of the middle 80% of its filled states, over all its element's atoms, and its marks are the means around their 10% and 90% points. Its count includes its share of the bonds, so a formally empty shell has one too.", "What a shell has below the lowest energy that is counted, as in the 2s bands of N, O and F, is left out, so its count can be short.", "Energies are from the valence-band top, and states are counted down to −12 eV, or −17 for Tl 6s. A shell may have gaps between its marks, so its centre is a mean and needn't be a level. Weight in a distant band can pull a mark far out, and the centre too.", "The shares of the highest filled and the lowest empty state are means over any states that are degenerate with them. Those within 0.3 eV can differ, since a flatter band nearby can outweigh that state.", "The rest of the states lies in shells that aren't named, such as most elements' outer s, or in no orbital, as between the atoms. Most metals' empty p shells aren't projected on, so their neighbours' counts and shares take in part of that weight.", "The d shell of Y is wide enough to take in part of the neighbours' states, so its weight in the filled states can be too high.", "These states are calculated without spin–orbit coupling, which would split Tl 6p.", "The remaining notes are on the crystal's structure and ground state.", "The gap of a halide in r²SCAN is typically 25 to 35% too narrow, by our tests.", "With spin–orbit coupling a gap in r²SCAN is usually too narrow, so it needn't be nearer the real one than the gap without."], "structure": {"cell": {"a": 6.454, "b": 5.846, "c": 7.205, "beta": 113.86}, "sites": [["Tl", "2e", 0.0796, 0.25, 0.206], ["Y", "2e", 0.3911, 0.25, 0.8174], ["Be", "2e", 0.7688, 0.25, 0.5357], ["F", "2e", 0.5763, 0.25, 0.6089], ["F", "2e", 0.999, 0.25, 0.7256], ["F", "4f", 0.2441, 0.5367, 0.5964], ["F", "4f", 0.3203, 0.5018, 0.0267]], "relaxed_in": "r²SCAN", "starting_structure": "a guess, made by putting other elements into another crystal's structure, and relaxing or resizing it with learned potentials"}, "values": {"filled_shells": {"Tl 6s": {"electrons_per_atom": 1.8, "centre_eV": -1.28, "lower_mark_eV": -4.1, "upper_mark_eV": -0.1}, "Tl 6p": {"electrons_per_atom": 0.3, "centre_eV": -2.87, "lower_mark_eV": -4.1, "upper_mark_eV": -1.6}, "Y 4d": {"electrons_per_atom": 0.9, "centre_eV": -3.54, "lower_mark_eV": -4.7, "upper_mark_eV": -2.2}, "F 2p": {"electrons_per_atom": 5.6, "centre_eV": -2.7, "lower_mark_eV": -4.5, "upper_mark_eV": -1.6}}, "shares_within_0.3_eV_of_the_valence_band_top_percent": {"Tl 6s": 59, "F 2p": 38, "Tl 6p": 1, "Y 4d": 1, "the rest": 2}, "shares_within_0.3_eV_of_the_conduction_band_bottom_percent": {"Tl 6p": 75, "Y 4d": 5, "F 2p": 5, "the rest": 14}, "shares_of_the_highest_filled_state_percent": {"Tl 6s": 55, "F 2p": 43, "the rest": 1}, "shares_of_the_lowest_empty_state_percent": {"Tl 6p": 77, "Y 4d": 5, "F 2p": 4, "the rest": 14}}, "ground_state": {"method": "r²SCAN", "program": "our DFT code", "energy_above_hull_meV_per_atom": 0, "magnetic_order": "none"}, "run_times": {"this_property": ["Our DFT code, r²SCAN single point with density of states (18 atoms, 100 k-points, 900-point k-mesh for the density of states): 56 s on 16 vCPUs (Intel Xeon)."]}}